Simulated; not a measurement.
{"formula": "BeP2", "space_group": "P2_1/c", "property": "Bader charges", "method": {"name": "r²SCAN, with Bader's analysis of the density", "program": "our DFT code", "known_error": "In our tests on over 100 crystals, our DFT code's and VASP's mean charges of an element differed by 0.01 e in the median, and by about 0.3 e at most, in perchlorates, where our DFT code's match a calculation with all the electrons."}, "notes": ["A Bader charge is not an oxidation state: in a salt it's usually smaller, and in an alloy it also counts how the atoms share the space.", "Our own script averages the atoms' charges, and gives any maximum of the density on a bond between two like atoms of a non-metal or metalloid to those atoms.", "The remaining notes are on the crystal's structure and ground state.", "The gap in r²SCAN is typically 20 to 30% too narrow, by our tests."], "values": {"mean_charges_e": {"Be": 1.59, "P": -0.8}, "mean_basin_volumes_Å3": {"Be": 2.3, "P": 23.2}}, "structure": {"cell": {"a": 8.202, "b": 6.884, "c": 7.078, "beta": 102.45}, "sites": [["Be", "4e", 0.0906, 0.2495, 0.3974], ["Be", "4e", 0.3876, 0.5944, 0.2224], ["P", "4e", 0.057, 0.7464, 0.8894], ["P", "4e", 0.2367, 0.5129, 0.4303], ["P", "4e", 0.24, 0.5105, 0.9386], ["P", "4e", 0.3889, 0.5808, 0.7213]], "relaxed_in": "r²SCAN", "starting_structure": "a guess, made by putting other elements into another crystal's structure, and relaxing or resizing it with learned potentials"}, "ground_state": {"method": "r²SCAN", "program": "our DFT code", "energy_above_hull_meV_per_atom": 0, "magnetic_order": "none"}, "run_times": {"this_property": ["Our DFT code, r²SCAN single point with Bader charges (24 atoms, 120 k-points): 17 s on 16 vCPUs (AMD EPYC)."]}}